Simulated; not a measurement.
{"material": "amorphous Al₄₈Si₄₂Sr₁₀ oxynitride with 12% N", "family": "silicate, aluminate and oxynitride glasses", "design": {"Al": 48, "Mg": 0, "Sr": 10, "La": 0, "Y": 0, "Sc": 0, "Ta": 0, "Ti": 0, "nitrogen": 12}, "nominal_atomic_percent": {"Al": 18.71, "Si": 16.37, "Sr": 3.9, "O": 53.71, "N": 7.32}, "method": "One small cell of this glass, which a learned potential quenched from the melt. r²SCAN in the DFT code relaxed the atoms without spin, in a cell whose volume the potential had set, and HSE06 was run on the result. A gap lies between a cell's highest filled and lowest empty levels at Γ, so tail and defect states count. The formation energy is from the elements' crystals and O₂ and N₂ molecules, with no correction. The quench is many orders of magnitude faster than any real melt's, and the glass has no hydrogen or pores, so a deposited film may be denser or lighter. This composition may crystallise, unmix or lose nitrogen when it is really melted.", "check_against_measurements": "None of these values has been checked against measurements.", "atoms_in_the_cell": {"Al": 16, "N": 6, "O": 44, "Si": 13, "Sr": 3}, "shows_crystalline_order": false, "formation_energy_ev_per_atom": -2.811, "r2scan_gap_ev": 3.668, "hse06_gap_ev": 4.579, "relaxation": {"converged": true, "steps": 7, "energy_change_ev": -0.087, "largest_force_left_ev_per_angstrom": 0.042}, "structure_from_the_learned_potential": {"cubic_cell_side_angstrom": 10.216, "positions_angstrom": {"Al": [[9.486, 1.618, 0.681], [1.445, 8.22, 3.518], [2.717, 8.247, 9.316], [10.011, 9.826, 8.372], [4.608, 6.24, 0.667], [2.501, 4.308, 7.758], [7.474, 1.923, 2.897], [4.125, 4.92, 5.541], [7.839, 3.444, 5.973], [7.296, 7.089, 2.498], [5.631, 4.715, 8.356], [6.247, 1.572, 0.176], [10.09, 8.44, 0.406], [5.355, 2.062, 4.93], [1.3, 5.647, 4.685], [4.29, 3.053, 2.714]], "N": [[8.57, 5.176, 5.475], [8.911, 2.505, 7.124], [2.502, 9.04, 4.795], [6.947, 7.275, 6.684], [6.638, 2.002, 6.125], [0.284, 4.409, 3.751]], "O": [[0.712, 9.523, 6.819], [3.97, 0.984, 4.874], [8.112, 3.174, 3.997], [6.981, 7.711, 4.063], [3.065, 3.709, 9.385], [0.93, 7.219, 5.516], [1.385, 2.89, 7.449], [0.193, 6.531, 0.13], [1.5, 4.811, 1.365], [4.459, 4.556, 1.423], [1.472, 5.653, 8.224], [7.038, 4.604, 7.348], [2.896, 6.773, 0.41], [4.854, 6.376, 5.031], [8.951, 8.788, 9.346], [5.668, 7.468, 1.572], [8.069, 0.349, 3.35], [7.765, 2.037, 1.109], [6.141, 10.11, 0.912], [0.169, 2.568, 1.765], [8.519, 8.202, 1.879], [1.185, 9.068, 9.49], [9.044, 6.221, 8.043], [2.38, 4.786, 5.737], [8.427, 10.153, 7.269], [5.712, 3.374, 9.547], [5.202, 8.969, 5.356], [8.05, 5.523, 2.697], [10.197, 9.211, 3.71], [1.085, 8.03, 1.73], [9.79, 10.201, 1.274], [6.813, 1.092, 8.787], [1.981, 6.498, 3.187], [9.919, 4.018, 9.235], [4.59, 3.637, 4.475], [4.257, 9.397, 2.795], [5.443, 6.105, 9.384], [5.769, 2.029, 3.173], [4.499, 2.091, 1.005], [2.507, 2.932, 2.958], [2.841, 8.106, 7.533], [10.072, 1.384, 9.197], [4.273, 4.516, 7.255], [4.121, 8.91, 10.21]], "Si": [[4.032, 9.624, 4.436], [9.074, 9.581, 2.599], [7.609, 1.356, 7.36], [0.052, 5.611, 8.95], [10.151, 2.749, 8.193], [4.274, 3.452, 0.134], [5.959, 7.501, 5.329], [1.567, 6.432, 1.394], [8.819, 4.692, 3.871], [7.926, 5.921, 6.854], [4.999, 9.087, 1.368], [1.853, 8.441, 6.284], [1.117, 3.66, 2.434]], "Sr": [[1.604, 1.797, 5.193], [6.683, 8.653, 8.835], [8.853, 8.597, 5.583]]}}, "structure_relaxed_by_dft": {"cubic_cell_side_angstrom": 10.216, "positions_angstrom": {"Al": [[9.497, 1.608, 0.675], [1.434, 8.202, 3.529], [2.708, 8.256, 9.314], [9.997, 9.803, 8.363], [4.603, 6.238, 0.674], [2.51, 4.309, 7.83], [7.49, 1.916, 2.894], [4.109, 4.911, 5.562], [7.842, 3.439, 5.969], [7.294, 7.078, 2.501], [5.631, 4.693, 8.371], [6.271, 1.584, 0.17], [10.083, 8.44, 0.389], [5.365, 2.046, 4.94], [1.317, 5.641, 4.663], [4.314, 3.065, 2.735]], "N": [[8.508, 5.174, 5.456], [8.939, 2.512, 7.113], [2.523, 8.993, 4.797], [6.937, 7.281, 6.695], [6.636, 2.005, 6.144], [0.286, 4.409, 3.74]], "O": [[0.697, 9.464, 6.827], [3.965, 0.982, 4.858], [8.131, 3.159, 3.987], [6.979, 7.672, 4.072], [3.065, 3.756, 9.458], [0.936, 7.196, 5.499], [1.406, 2.899, 7.497], [0.189, 6.546, 0.111], [1.473, 4.822, 1.33], [4.478, 4.567, 1.444], [1.469, 5.663, 8.209], [7.038, 4.603, 7.37], [2.895, 6.776, 0.41], [4.833, 6.372, 5.057], [8.933, 8.795, 9.349], [5.662, 7.473, 1.563], [8.078, 0.34, 3.351], [7.779, 2.044, 1.113], [6.139, 10.12, 0.9], [0.193, 2.548, 1.766], [8.503, 8.194, 1.867], [1.176, 9.071, 9.476], [9.066, 6.213, 8.001], [2.366, 4.726, 5.699], [8.423, 10.149, 7.262], [5.694, 3.347, 9.553], [5.222, 8.976, 5.347], [8.056, 5.517, 2.673], [10.173, 9.165, 3.698], [1.075, 8.027, 1.724], [9.781, 10.188, 1.271], [6.845, 1.111, 8.791], [1.986, 6.49, 3.167], [9.916, 4.027, 9.237], [4.589, 3.616, 4.503], [4.279, 9.405, 2.791], [5.417, 6.087, 9.389], [5.785, 2.026, 3.185], [4.498, 2.106, 1.045], [2.519, 3.002, 2.945], [2.857, 8.094, 7.534], [10.057, 1.385, 9.189], [4.254, 4.494, 7.277], [4.111, 8.922, 10.207]], "Si": [[4.034, 9.616, 4.438], [9.064, 9.564, 2.586], [7.636, 1.363, 7.361], [0.05, 5.613, 8.941], [10.155, 2.758, 8.21], [4.284, 3.452, 0.168], [5.954, 7.492, 5.334], [1.555, 6.44, 1.379], [8.806, 4.686, 3.862], [7.904, 5.917, 6.854], [4.994, 9.098, 1.355], [1.854, 8.416, 6.289], [1.113, 3.68, 2.408]], "Sr": [[1.646, 2.045, 5.176], [6.664, 8.69, 8.792], [8.852, 8.602, 5.59]]}}, "run_times": ["a learned potential's quench at 7 K/ps in LAMMPS, 4 melts to a run, 4 runs (400 to 401 atoms): 3,538 to 3,648 s each on 4 vCPUs (AMD EPYC).", "a learned potential's quench of 6 small cells in LAMMPS (82 atoms): 167 s on 4 vCPUs (Intel Xeon).", "r²SCAN relaxation, 6 runs (77 to 82 atoms): 30 to 88 s each on 16 vCPUs (AMD EPYC, Intel Xeon).", "r²SCAN single point, 6 runs (77 to 82 atoms): 5 to 8 s each on 16 vCPUs (AMD EPYC).", "HSE06 single point, 6 runs (77 to 82 atoms): 14 to 32 s each on 16 vCPUs (AMD EPYC, Intel Xeon)."]}